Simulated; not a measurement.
{"reaction": "MoOCl4 + SiH4 → MoH(SiH3O)Cl4", "what": "Addition in the gas: the Si–H bond of SiH4 adds across Mo=O, with H going to Mo.", "about": "One reaction of two uncharged molecules in the gas. The first is a precursor for atomic layer or chemical vapour deposition, a fragment of one or the product of its earlier exchanges, and the other a co-reactant, etchant, by-product or radical that it may meet. Such reactions run where doses overlap, and are only analogues of those on a surface. The reaction was listed by rule, so the same pair may react faster in another way, and its molecules may never have been made. Each is taken as a monomer, though some, such as BH3 and many of Al's, dimerise. Formulas show which atoms are joined, and no multiple bonds.", "method": {"program": "PySCF 2.15.1, in Gaussian basis sets with density fitting. Elements beyond Kr have scalar-relativistic core potentials, and lighter ones no relativity.", "search": "The learned potential OrbMol-v2 searched each molecule's shapes, conformers and spins. It sought the path from random guesses with the bonds half made, and by drawing the free molecules together, and followed each saddle down on both sides. Isomers of one complex are taken to interconvert freely.", "structures": "The lowest few forms of each molecule and the lowest path's saddles were relaxed in ωB97X-D3(BJ), in def2-TZVP with def2-SVP on C and H. So were that path's intermediates, and the reactants' complex and the deepest one where the potential binds them by over 34 kJ/mol, in one whole spin. That functional also gave the harmonic vibrations (by finite differences), the dipoles, the Mayer bond orders and the Hirshfeld charges, whose free atoms are spherical, spin-restricted Hartree–Fock ones.", "energies": "Single points on those structures in def2-TZVPD, with no counterpoise correction. ωB97M-V is the main method, and each molecule has the spin that is lowest in it. Open shells are unrestricted, and so is a singlet saddle, pair's complex or molecule with a partly filled d shell, where ωB97X-D3(BJ) finds that lower. Those states were tested for stability only in that functional, from which the others start. The d⁰ molecules of Cr, Ru and Os were tested too, unless a doubt says otherwise, but are taken as open shells only where all four functionals prefer that by 8 kJ/mol or more, since exact exchange favours it. Other singlet molecules are restricted and untested. r²SCAN has no exact exchange, and usually puts barriers too low. Spin–orbit coupling is left out, but for the levels of free O, OH and halogen atoms, which are from separate first-order PBE0 runs in our DFT code.", "CCSD(T)": "On restricted Hartree–Fock orbitals with a frozen core, in def2-TZVPP, plus MP2's change on going to def2-QZVPP. It isn't extrapolated to a complete basis. Transition metals' outer s and p shells, and the d shells of Ga to Br and In to I, are correlated in these valence bases with no counterpoise correction, which overbinds their saddles and complexes (by up to 26 kJ/mol, or 39%, in a few tests in MP2).", "thermal_terms": "Ideal gases at 1 bar, of rigid rotors with unscaled harmonic vibrations, each in one conformer. The entropy of modes under about 100 cm⁻¹ is damped by Grimme's formula. All the methods share these terms."}, "known_errors": ["Against measurements on small molecules, ωB97M-V missed three of our five marks. Its reaction enthalpies are off by 7 kJ/mol on average (8%) in 27 cases with no transition metal, which passed, and by 20 (24%) in 14 with one, which missed. Its 16 rates of abstraction are off threefold on average, which passed. Its 12 other rates are off twentyfold, and their changes between like cases by 106%, which missed. The worst are its only two of transition metals: Ti(NMe2)4 with NH3 is ten million times too slow, for no known reason, and Fe(CO)4 with H2, which changes spin, 20,000 times too fast. Its 20 activation energies are off by 7 kJ/mol (42%), which missed. In that order CCSD(T), which lacks that Ti case, is off by 6%, 16%, elevenfold, eightfold and 21%. Four more cases have no calculated rate. Nearly all the rates are of silanes and germanes, and none is of Mo, W, Ru, Rh or Ir, nor of an exchange between centres, a silylation, an addition to an oxo or a transfer of O.", "In 47 random cases with a rate, most of them small, a separate search from other random starts gave one over ten times higher in 1 (2%), by 300,000 times, and over ten times lower in 2.", "DFT refines only the potential's lowest saddle for a stage, unless that fails. "], "molecules": {"MoOCl4": {"spin": "singlet", "charges_e": ["Mo +0.82"], "dipole_D": 0.01, "symmetry_number": 4}, "SiH4": {"spin": "singlet", "reacting_bonds": ["Si–H 1.48 Å, order 0.96"], "charges_e": ["Si +0.29"], "dipole_D": 0.0, "symmetry_number": 12}, "MoH(SiH3O)Cl4": {"spin": "singlet", "reacting_bonds": ["Mo–H 1.62 Å, order 0.86", "Si–O 1.69 Å, order 0.89"], "charges_e": ["Mo +0.74", "Si +0.38"], "dipole_D": 1.4, "symmetry_number": 1}}, "the_parted_bond_in_the_product": "Si–H 4.27 Å, order 0.00", "reaction_enthalpy_at_298_K_kJ_mol": {"ωB97M-V": 0.1, "PW6B95-D3(BJ)": -0.5, "PBE0-D3(BJ)": 0.6, "r²SCAN-D4": 11.5, "CCSD(T)": 12.8, "range": "13.3 kJ/mol, of values near zero", "signs": "too near zero to tell"}, "of_which_zero_point_kJ_mol": 11.0, "reaction_entropy_at_298_K_J_mol_K": -128.9, "ωB97M-V_reaction_free_energy_at_1_bar_kJ_mol": {"100 °C": 48.7, "200 °C": 62.3, "300 °C": 75.8, "400 °C": 89.1}, "paths": [{"whole_spin": "singlet", "tries": 192, "path": "The lowest found, which DFT didn't confirm whole, so it has no rate. A lower one may exist.", "stages": [{"no_saddle_in_DFT": "The potential has one between the reactants' complex and the product. DFT converged one from it, but its descents didn't reach those minima.", "electronic_energy_of_the_potentials_saddle_over_the_free_reactants_kJ_mol": {"ωB97M-V": 113.8, "PW6B95-D3(BJ)": 106.5, "PBE0-D3(BJ)": 105.0, "r²SCAN-D4": 106.7, "range": "8.8 kJ/mol, 8% of their mean size", "signs": "agree"}}]}], "doubts": ["Some of these results are doubtful; see the notes after them."], "notes_on_the_results": {"doubts": ["In ωB97X-D3(BJ) MoH(SiH3O)Cl4 has a singlet form at least 54 kJ/mol lower, in which a new Cl–H bond has formed and a ligand has left the Mo, so it may not last."]}, "run_times": ["search over shapes, conformers and spins, with the learned potential OrbMol-v2, 3 runs (5 to 11 atoms): 13 to 43 s each on 4 vCPUs (AMD EPYC, Intel Xeon).", "ωB97X-D3(BJ) relaxations and vibrations, and single points in four functionals, in PySCF, 2 runs (6 to 11 atoms): 326 to 1,801 s each on 8 vCPUs (AMD EPYC).", "ωB97X-D3(BJ) relaxations and vibrations, and single points in four functionals, in PySCF (5 atoms): 24 s on 4 vCPUs (AMD EPYC).", "search for a reaction's path, with the learned potential OrbMol-v2, 2 runs (11 atoms): 238 to 285 s each on 16 vCPUs (AMD EPYC, Intel Xeon).", "ωB97X-D3(BJ) saddle search and vibrations, and single points in four functionals, in PySCF (11 atoms): 7,485 s on 8 vCPUs (AMD EPYC).", "CCSD(T) in a triple-zeta basis, and MP2 in that and a quadruple-zeta one, in PySCF (6 atoms): 504 s on 8 vCPUs (AMD EPYC).", "CCSD(T) in a triple-zeta basis, and MP2 in that and a quadruple-zeta one, in PySCF (5 atoms): 38 s on 4 vCPUs (AMD EPYC).", "CCSD(T) in a triple-zeta basis, and MP2 in that and a quadruple-zeta one, in PySCF (11 atoms): 3,023 s on 16 vCPUs (AMD EPYC)."]}